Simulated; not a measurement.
{"subject": "Diffusion of Ti along the coincidence interface of Rh(111) with Si-terminated 3C-SiC(111)", "series": ["Solutes and the host's own atoms diffusing along the coincidence interface of Rh(111) with Si-terminated 3C-SiC(111), in which the moving element changes", "Diffusion of Ti along interfaces of Rh (fcc), in which the liner or cap changes"], "method": "Plane-wave PAW r²SCAN, at a cutoff of 450 eV, with no spin–orbit coupling, zero-point energy, tunnelling or entropy. The periodic cell has 156 sites and one defect, 9.3 Å from its images. Its size is fixed, as are the atoms at its second interface, 15.2 Å away through the Rh and 10.2 Å on the other side. The perfect crystal's cell has 108 sites, and meshes that are about as dense. A learned potential proposed the defect's forms and the hops between them, some of several atoms at once, from 4.5 Å into the Rh, where heights are negative, to 1.0 Å beyond the interface. The guest wasn't tried on the sites of the SiC or inside that, where it may lie lower. An optimiser of ours then relaxed on r²SCAN's forces the forms that might be lowest, and the forms and saddles of the lowest routes, aiming at 0.03 eV/Å, on 6 k-points and with a Gaussian smearing of 0.25 eV. Those runs had no spin. It passed by those of the host's hops that the potential, corrected by the case's DFT results, put about 0.3 eV or more under their route's top. Hops in which atoms pass from site to site in a ring round the cell were left out. Each relaxed hop was traced from end to end, in steps that move no atom by more than about 1 Å, so a short one may have no points but its ends and its top. No frequencies were calculated. Each energy is a single point on 33 k-points, with a search for lower electronic states, extrapolated from a smearing of 0.15 eV. There the program solves a few k-points and interpolates to the rest, and the search's trials take a coarser mesh. The other methods are such single points on r²SCAN's deciding structures, on 33 k-points, scaled to their own volume of Rh: PBEsol (390 eV, lengths × 0.9943) and RPBE (390 eV, lengths × 1.0142). Lengths, charges and moments are r²SCAN's. A route is a chain of hops that carries Ti on without end, at least partly along the named direction, and its migration barrier is its highest point over that defect's lowest form. A guest and its vacancy or extra atom travel together, within about half the cell's width, so routes on which they part are left out. Each activation energy counts from the lowest state in its own cell, so where the interface binds the mover it can have a higher one than the crystal and still carry more. An activation energy adds the cost of forming that defect from the lowest state of Ti in the same cell, with the host's atoms taken from or given to the perfect crystal.", "known_errors": "In random cases without a gap, a second search, twice as hard and on another potential, changed the easiest direction's value by 0.03 eV on average (2% of the mean value), and by over 0.1 eV in 4 of 32, and the other direction's by 0.02 eV on average (1% of the mean value), and by over 0.1 eV in 3 of 32. In tests, mostly of metals' grain boundaries, a new search in a cell of about twice the area changed the easiest direction's value by 0.15 eV on average (8% of the mean value), and by over 0.1 eV in 7 of 12, and the other direction's by 0.13 eV on average (6% of the mean value), and by over 0.1 eV in 3 of 11. One ordered boundary or interface at 0 K isn't a real one, which is more disordered and has many routes.", "lab_check": "This sort missed its lab check, of activation energies along wires' interfaces. Differences between liners or caps were off by 0.39 eV, or 128% of their measured size. Real liners and caps are often amorphous, and ours are crystals.", "clean_interface": {"method": "r²SCAN", "surface_cells_of_wire_and_partner": [4, 3], "angle_between_their_shortest_lattice_vectors_deg": 30.0, "wire_strain_percent": 0, "partner_principal_strains_percent": [0.7, 0.7], "wire_thickness_A": 15.2, "partner_thickness_A": 10.2, "wire_atoms_in_a_full_layer": 12, "wire_atoms_added_at_the_interface": 0, "wires_outer_layers": [{"atoms": 12, "spacing_from_the_partners_first_layer_A": 2.18}], "pairs_across_the_interface": {"Rh-C": {"shortest_A": 2.6, "within_2.62_A": {"pairs_per_nm2": 4.0, "mean_A": 2.6}}, "Rh-Si": {"shortest_A": 2.37, "within_3.04_A": {"pairs_per_nm2": 24.0, "mean_A": 2.56}}}, "work_of_separation_J_m2": 4.39, "work_of_parting_one_layer_within_the_wire_J_m2": 3.78, "found_by": "learned potentials' searches over translations and the number of the wire's atoms, with the lowest forms relaxed in r²SCAN. The orientation and termination were chosen, and the interface was kept sharp."}, "in_the_perfect_crystal": [{"defect": "Ti on a site", "searched": {"PET-MAD": {"starts": 5, "forms": 1}, "r²SCAN": {"forms": 1}}, "forms": [{"form": "A", "Ti": {"neighbours_A": {"Rh": [2.67, 2.67, 2.67, 2.67, 2.67, 2.67, 2.67, 2.68, 2.68, 2.68, 2.68, 2.68]}, "next_atom_beyond_those_A": 3.79, "Voronoi_volume_A3": 13.5, "from_the_nearest_Rh_site_A": 0.0, "Bader_charge_e": 1.55}, "over_the_lowest_form_eV": {"r²SCAN": 0.0}}], "lowest_form_over_the_lowest_state_of_Ti_here_eV": {"r²SCAN": 0.0, "PBEsol": 0.0, "RPBE": 0.0}}, {"defect": "Ti in place of Rh, with one Rh vacancy", "searched": {"PET-MAD": {"starts": 20, "forms": 6, "paths": 15}, "r²SCAN": {"forms": 5, "paths": 3, "further_tops_looked_at": 3}}, "forms": [{"form": "A", "Ti": {"neighbours_A": {"Rh": [2.65, 2.65, 2.65, 2.65, 2.68, 2.68, 2.68, 2.69, 2.7, 2.7, 2.7, 2.74]}, "next_atom_beyond_those_A": 3.75, "Voronoi_volume_A3": 13.6, "from_the_nearest_Rh_site_A": 0.05, "Bader_charge_e": 1.56}, "emptiest_Rh_site_before_it_was_emptied": {"neighbours_A": {"Rh": [2.69, 2.69, 2.69, 2.69, 2.69, 2.69, 2.69, 2.69, 2.69, 2.69, 2.69, 2.69]}, "next_atom_beyond_those_A": 3.8, "Voronoi_volume_A3": 13.7}, "nearest_atom_to_that_site_now_A": 2.64, "Ti_to_that_A": 5.32, "over_the_lowest_form_eV": {"r²SCAN": 0.0}}, {"form": "B", "Ti": {"neighbours_A": {"Rh": [2.67, 2.68, 2.68, 2.68, 2.68, 2.68, 2.68, 2.68, 2.68, 2.68, 2.68, 2.68]}, "next_atom_beyond_those_A": 3.79, "Voronoi_volume_A3": 13.6, "from_the_nearest_Rh_site_A": 0.0, "Bader_charge_e": 1.56}, "emptiest_Rh_site_before_it_was_emptied": {"neighbours_A": {"Rh": [2.69, 2.69, 2.69, 2.69, 2.69, 2.69, 2.69, 2.69, 2.69, 2.69, 2.69, 2.69]}, "next_atom_beyond_those_A": 3.8, "Voronoi_volume_A3": 13.7}, "nearest_atom_to_that_site_now_A": 2.63, "Ti_to_that_A": 7.11, "over_the_lowest_form_eV": {"r²SCAN": 0.05}}, {"form": "C", "Ti": {"neighbours_A": {"Rh": [2.61, 2.62, 2.62, 2.62, 2.67, 2.67, 2.72, 2.72, 2.72, 2.72, 2.76]}, "next_atom_beyond_those_A": 3.69, "Voronoi_volume_A3": 14.6, "from_the_nearest_Rh_site_A": 0.1, "Bader_charge_e": 1.55}, "emptiest_Rh_site_before_it_was_emptied": {"neighbours_A": {"Rh": [2.69, 2.69, 2.69, 2.69, 2.69, 2.69, 2.69, 2.69, 2.69, 2.69, 2.69, 2.69]}, "next_atom_beyond_those_A": 3.8, "Voronoi_volume_A3": 13.7}, "nearest_atom_to_that_site_now_A": 2.59, "Ti_to_that_A": 2.59, "over_the_lowest_form_eV": {"r²SCAN": 0.17}}], "lowest_form_over_the_lowest_state_of_Ti_here_eV": {"r²SCAN": 1.72, "PBEsol": 1.97, "RPBE": 1.62}, "main_hops": [{"hop": 1, "between_forms": ["C", "C"], "atoms_that_move_A": [["Ti", 2.49]], "Ti_at_the_top": {"neighbours_A": {"Rh": [2.4, 2.41, 2.41, 2.41]}, "next_atom_beyond_those_A": 2.93, "Voronoi_volume_A3": 16.9, "Bader_charge_e": 1.55}, "top_over_its_two_ends_eV": {"r²SCAN": [1.1, 1.1]}, "top_over_the_lowest_form_eV": {"r²SCAN": 1.27}}, {"hop": 2, "between_forms": ["C", "C"], "atoms_that_move_A": [["Rh", 2.62]], "Rh_at_the_top": {"neighbours_A": {"Ti": [2.34], "Rh": [2.47, 2.49, 2.57, 2.81, 2.82, 3.02, 3.02]}, "next_atom_beyond_those_A": 3.42, "Voronoi_volume_A3": 17.2, "Bader_charge_e": -0.13}, "top_over_its_two_ends_eV": {"r²SCAN": [1.83, 1.83]}, "top_over_the_lowest_form_eV": {"r²SCAN": 2.0}}], "lowest_route_in_any_direction": {"hops_in_a_repeat": 4, "repeat_A": 2.69, "highest_hop": 2, "migration_barrier_eV": {"r²SCAN": 2.0, "PBEsol": 2.11, "RPBE": 1.84}}}, {"defect": "Ti as an interstitial, or on a site beside an interstitial Rh atom", "not_calculated": "The learned potential put this defect's forms, and any routes that it found, over 1 eV above another's."}], "at_the_interface": [{"defect": "Ti on a site", "searched": {"PET-MAD": {"starts": 20, "forms": 4}, "r²SCAN": {"forms": 2}}, "forms": [{"form": "A", "Ti": {"height_A": -3.24, "neighbours_A": {"Rh": [2.62, 2.63, 2.65, 2.65, 2.68, 2.69, 2.69, 2.69, 2.7, 2.7, 2.72, 2.73]}, "next_atom_beyond_those_A": 3.73, "Voronoi_volume_A3": 13.6, "from_the_nearest_Rh_site_A": 0.05, "Bader_charge_e": 1.55}, "over_the_lowest_form_eV": {"r²SCAN": 0.0}}, {"form": "B", "Ti": {"height_A": -3.22, "neighbours_A": {"Rh": [2.63, 2.63, 2.63, 2.66, 2.66, 2.66, 2.68, 2.68, 2.68, 2.72, 2.73, 2.73]}, "next_atom_beyond_those_A": 3.81, "Voronoi_volume_A3": 13.5, "from_the_nearest_Rh_site_A": 0.11, "Bader_charge_e": 1.55}, "over_the_lowest_form_eV": {"r²SCAN": 0.06}}], "lowest_form_over_the_lowest_state_of_Ti_here_eV": {"r²SCAN": 0.0, "PBEsol": 0.0, "RPBE": 0.0}}, {"defect": "Ti in place of Rh, with one Rh vacancy", "searched": {"PET-MAD": {"starts": 96, "forms": 65, "paths": 179}, "r²SCAN": {"forms": 18, "paths": 14, "further_tops_looked_at": 31}}, "forms": [{"form": "A", "Ti": {"height_A": -3.21, "neighbours_A": {"Rh": [2.62, 2.62, 2.62, 2.68, 2.68, 2.68, 2.7, 2.7, 2.7, 2.72, 2.72, 2.73]}, "next_atom_beyond_those_A": 3.8, "Voronoi_volume_A3": 13.6, "from_the_nearest_Rh_site_A": 0.12, "Bader_charge_e": 1.56}, "emptiest_Rh_site_before_it_was_emptied": {"height_A": -3.33, "neighbours_A": {"Rh": [2.66, 2.66, 2.66, 2.68, 2.68, 2.68, 2.69, 2.69, 2.69, 2.7, 2.7, 2.7]}, "next_atom_beyond_those_A": 3.77, "Voronoi_volume_A3": 13.6}, "nearest_atom_to_that_site_now_A": 2.6, "Ti_to_that_A": 5.37, "over_the_lowest_form_eV": {"r²SCAN": 0.0}}, {"form": "B", "Ti": {"height_A": -3.23, "neighbours_A": {"Rh": [2.63, 2.63, 2.63, 2.67, 2.67, 2.67, 2.71, 2.71, 2.71, 2.73, 2.73, 2.73]}, "next_atom_beyond_those_A": 3.81, "Voronoi_volume_A3": 13.7, "from_the_nearest_Rh_site_A": 0.1, "Bader_charge_e": 1.57}, "emptiest_Rh_site_before_it_was_emptied": {"height_A": -3.33, "neighbours_A": {"Rh": [2.66, 2.66, 2.66, 2.68, 2.68, 2.68, 2.69, 2.69, 2.69, 2.7, 2.7, 2.7]}, "next_atom_beyond_those_A": 3.77, "Voronoi_volume_A3": 13.6}, "nearest_atom_to_that_site_now_A": 2.6, "Ti_to_that_A": 5.37, "over_the_lowest_form_eV": {"r²SCAN": 0.03}}, {"form": "C", "Ti": {"height_A": -3.25, "neighbours_A": {"Rh": [2.61, 2.63, 2.64, 2.65, 2.66, 2.68, 2.69, 2.7, 2.7, 2.71, 2.72]}, "next_atom_beyond_those_A": 3.66, "Voronoi_volume_A3": 14.4, "from_the_nearest_Rh_site_A": 0.05, "Bader_charge_e": 1.55}, "emptiest_Rh_site_before_it_was_emptied": {"height_A": -3.33, "neighbours_A": {"Rh": [2.66, 2.66, 2.66, 2.68, 2.68, 2.68, 2.69, 2.69, 2.69, 2.7, 2.7, 2.7]}, "next_atom_beyond_those_A": 3.77, "Voronoi_volume_A3": 13.6}, "nearest_atom_to_that_site_now_A": 2.59, "Ti_to_that_A": 2.69, "over_the_lowest_form_eV": {"r²SCAN": 0.27}}, {"form": "D", "Ti": {"height_A": -3.22, "neighbours_A": {"Rh": [2.6, 2.6, 2.62, 2.64, 2.64, 2.69, 2.71, 2.72, 2.72, 2.72, 2.75]}, "next_atom_beyond_those_A": 3.75, "Voronoi_volume_A3": 14.5, "from_the_nearest_Rh_site_A": 0.12, "Bader_charge_e": 1.54}, "emptiest_Rh_site_before_it_was_emptied": {"height_A": -3.29, "neighbours_A": {"Rh": [2.65, 2.66, 2.66, 2.68, 2.68, 2.69, 2.69, 2.69, 2.7, 2.71, 2.71, 2.79]}, "next_atom_beyond_those_A": 3.77, "Voronoi_volume_A3": 13.8}, "nearest_atom_to_that_site_now_A": 2.56, "Ti_to_that_A": 2.64, "over_the_lowest_form_eV": {"r²SCAN": 0.43}}, {"form": "E", "Ti": {"height_A": -3.21, "neighbours_A": {"Rh": [2.62, 2.63, 2.64, 2.66, 2.66, 2.67, 2.68, 2.69, 2.71, 2.71, 2.72, 2.74]}, "next_atom_beyond_those_A": 3.81, "Voronoi_volume_A3": 13.5, "from_the_nearest_Rh_site_A": 0.13, "Bader_charge_e": 1.55}, "emptiest_Rh_site_before_it_was_emptied": {"height_A": -1.13, "neighbours_A": {"Si": [2.37], "Rh": [2.65, 2.67, 2.68, 2.68, 2.68, 2.69, 2.69, 2.69, 2.71]}, "next_atom_beyond_those_A": 3.26, "Voronoi_volume_A3": 14.1}, "nearest_atom_to_that_site_now_A": 2.38, "Ti_to_that_A": 4.56, "over_the_lowest_form_eV": {"r²SCAN": 0.49}}], "lowest_form_over_the_lowest_state_of_Ti_here_eV": {"r²SCAN": 1.25, "PBEsol": 1.49, "RPBE": 1.21}, "main_hops": [{"hop": 1, "between_forms": ["D", "C"], "atoms_that_move_A": [["Ti", 2.63]], "Ti_at_the_top": {"height_A": -3.28, "neighbours_A": {"Rh": [2.38, 2.38, 2.41, 2.43]}, "next_atom_beyond_those_A": 2.87, "Voronoi_volume_A3": 16.7, "Bader_charge_e": 1.55}, "top_over_its_two_ends_eV": {"r²SCAN": [1.2, 1.36]}, "top_over_the_lowest_form_eV": {"r²SCAN": 1.63}}, {"hop": 2, "between_forms": ["C", "one that isn't listed"], "atoms_that_move_A": [["Rh", 2.58]], "Rh_at_the_top": {"height_A": -3.29, "neighbours_A": {"Ti": [2.33], "Rh": [2.5, 2.51, 2.58, 2.81, 2.84, 2.94, 3.0]}, "next_atom_beyond_those_A": 3.35, "Voronoi_volume_A3": 17.1, "Bader_charge_e": -0.14}, "top_over_the_lowest_form_eV": {"r²SCAN": 1.87}}, {"hop": 3, "between_forms": ["A", "one that isn't listed"], "atoms_that_move_A": [["Rh", 2.61]], "Rh_at_the_top": {"height_A": -3.27, "neighbours_A": {"Rh": [2.46, 2.47, 2.48, 2.49, 2.84, 2.88, 2.88, 2.92]}, "next_atom_beyond_those_A": 3.4, "Voronoi_volume_A3": 17.1, "Bader_charge_e": 0.08}, "top_over_the_lowest_form_eV": {"r²SCAN": 1.95}}, {"hop": 4, "between_forms": ["one that isn't listed", "one that isn't listed"], "atoms_that_move_A": [["Rh", 2.44]], "Rh_at_the_top": {"height_A": -2.13, "neighbours_A": {"Rh": [2.45, 2.47, 2.53, 2.54, 2.74, 2.79, 3.03]}, "next_atom_beyond_those_A": 3.11, "Voronoi_volume_A3": 17.3, "Bader_charge_e": -0.01}, "top_over_the_lowest_form_eV": {"r²SCAN": 1.95}}, {"hop": 5, "between_forms": ["E", "D"], "atoms_that_move_A": [["Rh", 2.49]], "Rh_at_the_top": {"height_A": -2.13, "neighbours_A": {"Rh": [2.45, 2.45, 2.53, 2.54, 2.73, 2.79, 3.06]}, "next_atom_beyond_those_A": 3.09, "Voronoi_volume_A3": 17.3, "Bader_charge_e": -0.02}, "top_over_its_two_ends_eV": {"r²SCAN": [1.46, 1.52]}, "top_over_the_lowest_form_eV": {"r²SCAN": 1.95}}], "lowest_route_along_[-101]": {"hops_in_a_repeat": 22, "repeat_A": {"[-101]": 2.69, "[1-21]": 4.65}, "highest_hop": 5, "migration_barrier_eV": {"r²SCAN": 1.95, "PBEsol": 1.97, "RPBE": 1.76}}, "lowest_route_along_[1-21]": {"hops_in_a_repeat": 22, "repeat_A": {"[-101]": 2.69, "[1-21]": 4.65}, "highest_hop": 5, "migration_barrier_eV": {"r²SCAN": 1.95, "PBEsol": 1.97, "RPBE": 1.76}}}, {"defect": "Ti as an interstitial, or on a site beside an interstitial Rh atom", "not_calculated": "The learned potential put this defect's forms, and any routes that it found, over 1 eV above another's."}], "result": {"in the perfect crystal": {"carried_in_r²SCAN_by": "Ti in place of Rh, with one Rh vacancy", "activation_energy_eV": {"r²SCAN": 3.72, "PBEsol": 4.07, "RPBE": 3.46}}, "along [-101]": {"carried_in_r²SCAN_by": "Ti in place of Rh, with one Rh vacancy", "activation_energy_eV": {"r²SCAN": 3.2, "PBEsol": 3.46, "RPBE": 2.97}}, "along [1-21]": {"carried_in_r²SCAN_by": "Ti in place of Rh, with one Rh vacancy", "activation_energy_eV": {"r²SCAN": 3.2, "PBEsol": 3.46, "RPBE": 2.97}}, "segregation_energy_eV_negative_if_bound": {"r²SCAN": -0.11, "PBEsol": -0.12, "RPBE": -0.11}, "easiest_top_over_the_lowest_state_in_the_perfect_crystal_eV": {"r²SCAN": 3.09, "PBEsol": 3.34, "RPBE": 2.86}, "easiest_direction_less_the_perfect_crystal_eV": {"r²SCAN": -0.53, "PBEsol": -0.62, "RPBE": -0.49}, "agreement": "The methods agree on the sign. In r²SCAN, PBEsol and RPBE the activation energy is lower along the interface. They span 0.13 eV, or 21% of the largest.", "with_the_segregation_energy_counted": {"about": "That difference plus the segregation energy is the change in the activation energy of the flux of Ti, while it's dilute and in equilibrium with the perfect crystal. A strongly bound one soon fills its sites, and then gains less.", "easiest_direction_less_the_perfect_crystal_eV": {"r²SCAN": -0.64, "PBEsol": -0.74, "RPBE": -0.6}, "agreement": "The methods agree on the sign. In r²SCAN, PBEsol and RPBE that flux has a lower activation energy along the interface. They span 0.14 eV, or 19% of the largest."}, "log10_rates": {"about": "The common logarithm of (kT/h) exp(−E/kT), per second, with that activation energy as E. The prefactor is assumed, and entropies and correlation are left out, so it may be off by a few powers of ten.", "at_100_C": {"easiest direction": {"r²SCAN": -30.3, "PBEsol": -33.8, "RPBE": -27.2, "spread": 6.6}, "perfect crystal": {"r²SCAN": -37.4, "PBEsol": -42.1, "RPBE": -33.8, "spread": 8.3}}, "at_400_C": {"easiest direction": {"r²SCAN": -10.8, "PBEsol": -12.8, "RPBE": -9.1, "spread": 3.7}, "perfect crystal": {"r²SCAN": -14.7, "PBEsol": -17.3, "RPBE": -12.8, "spread": 4.5}}}}, "structures": {"of": "Ti in place of Rh, with one Rh vacancy, at the interface, relaxed in r²SCAN", "cell_A": [[8.0618, 4.6545, 0.0], [-8.0618, 4.6545, 0.0], [0.0, 0.0, 25.4217]], "interface_at_z_A": 12.71, "symbols": "Si Si Si C C C Si Si Si C C C Si Si Si C C C Rh Rh Rh Rh Rh Rh Rh Rh Rh Rh Rh Rh Si Si Si C C C Si Si Si C C C Si Si Si C C C Si Si Si C C C Si Si Si C C C Si Si Si C C C Si Si Si C C C Si Si Si C C C Si Si Si C C C Rh Rh Rh Rh Rh Rh Rh Rh Rh Rh Rh Rh Rh Rh Rh Rh Rh Rh Rh Rh Rh Rh Rh Rh Rh Rh Rh Rh Rh Rh Rh Rh Rh Rh Rh Rh Rh Rh Rh Rh Rh Rh Rh Rh Rh Rh Rh Rh Rh Rh Rh Rh Rh Rh Rh Rh Rh Rh Rh Rh Rh Rh Rh Rh Rh Rh Rh Rh Rh Rh Ti", "lowest_form_A": [[2.69, 1.55, 21.38], [2.68, 4.65, 21.38], [-0.0, 3.11, 21.38], [3.58, 3.1, 22.02], [0.89, 1.55, 22.0], [0.89, 4.65, 21.87], [-0.0, 6.2, 21.38], [-0.01, 9.3, 21.38], [-2.69, 7.76, 21.38], [0.89, 7.76, 22.02], [-1.8, 6.2, 22.0], [-1.8, 9.31, 21.87], [5.37, 6.2, 21.38], [5.37, 9.3, 21.38], [2.68, 7.76, 21.38], [6.27, 7.76, 22.02], [3.58, 6.2, 22.0], [3.58, 9.31, 21.87], [0.89, 4.65, 23.93], [2.23, 2.31, 23.86], [-0.44, 2.33, 23.86], [0.88, 0.01, 23.86], [-1.8, 9.31, 23.93], [-0.46, 6.97, 23.86], [-3.12, 6.98, 23.86], [-1.8, 4.66, 23.86], [3.58, 9.31, 23.93], [4.92, 6.97, 23.86], [2.25, 6.98, 23.86], [3.57, 4.66, 23.86], [2.68, 1.59, 13.8], [-2.64, 4.65, 13.79], [-0.03, 3.06, 13.79], [3.58, 3.1, 14.51], [0.9, 1.55, 14.47], [0.88, 4.65, 14.35], [0.89, 4.66, 16.31], [3.58, 3.1, 16.37], [0.9, 1.55, 16.35], [4.47, 1.54, 16.96], [-0.89, 4.66, 16.96], [1.78, 3.11, 16.96], [1.78, 3.11, 18.86], [4.47, 1.54, 18.86], [-0.89, 4.66, 18.86], [-2.68, 4.65, 19.47], [-0.01, 3.09, 19.47], [2.68, 1.56, 19.47], [-0.04, 6.25, 13.77], [-5.34, 9.29, 13.8], [-2.73, 7.74, 13.81], [0.89, 7.76, 14.46], [-1.8, 6.22, 14.47], [-1.79, 9.32, 14.35], [-1.79, 9.31, 16.31], [0.89, 7.76, 16.34], [-1.8, 6.21, 16.35], [1.78, 6.2, 16.95], [-3.57, 9.31, 16.96], [-0.9, 7.77, 16.95], [-0.9, 7.76, 18.85], [1.78, 6.2, 18.85], [-3.58, 9.31, 18.86], [-5.36, 9.31, 19.47], [-2.7, 7.74, 19.47], [-0.01, 6.22, 19.47], [5.35, 6.25, 13.79], [0.05, 9.32, 13.77], [2.67, 7.71, 13.77], [6.27, 7.76, 14.5], [3.57, 6.2, 14.47], [3.58, 9.3, 14.35], [3.58, 9.3, 16.31], [6.27, 7.76, 16.36], [3.58, 6.2, 16.35], [7.16, 6.2, 16.96], [1.8, 9.31, 16.95], [4.47, 7.76, 16.96], [4.47, 7.76, 18.86], [7.16, 6.2, 18.86], [1.8, 9.31, 18.85], [0.01, 9.31, 19.47], [2.68, 7.74, 19.47], [5.37, 6.22, 19.47], [2.25, 3.88, 0.66], [3.57, 1.56, 0.66], [0.89, 1.55, 0.6], [-0.46, 3.87, 0.66], [3.58, 3.1, 2.87], [4.92, 0.78, 2.84], [2.23, 0.78, 2.83], [0.89, 3.11, 2.84], [-0.45, 2.33, 5.04], [-1.8, 4.66, 5.04], [0.88, 4.67, 5.03], [2.24, 2.33, 5.05], [0.89, 1.54, 7.26], [-0.45, 3.9, 7.23], [2.24, 3.87, 7.25], [3.59, 1.56, 7.25], [2.24, 0.78, 9.42], [0.88, 3.12, 9.42], [4.92, 0.76, 9.42], [0.9, 4.67, 11.71], [2.22, 2.32, 11.6], [-0.45, 2.35, 11.58], [-1.81, 4.65, 11.58], [-0.44, 8.53, 0.66], [0.89, 6.22, 0.66], [-1.8, 6.2, 0.6], [-3.15, 8.52, 0.67], [0.89, 7.76, 2.87], [2.24, 5.43, 2.83], [-0.45, 5.43, 2.84], [-1.8, 7.76, 2.83], [-3.14, 6.98, 5.05], [-4.48, 9.31, 5.05], [-1.78, 9.31, 5.03], [-0.45, 6.99, 5.05], [-1.79, 6.22, 7.26], [-3.15, 8.54, 7.25], [-0.44, 8.52, 7.27], [0.9, 6.23, 7.27], [-0.42, 5.45, 9.43], [-1.8, 7.76, 9.42], [2.24, 5.43, 9.42], [-1.79, 9.3, 11.72], [-0.37, 7.0, 11.52], [-3.13, 6.98, 11.6], [-4.48, 9.33, 11.6], [4.94, 8.53, 0.66], [6.26, 6.22, 0.66], [3.58, 6.21, 0.6], [2.22, 8.52, 0.66], [6.27, 7.76, 2.86], [7.61, 5.43, 2.84], [4.93, 5.43, 2.84], [3.58, 7.76, 2.84], [2.23, 6.98, 5.05], [0.9, 9.31, 5.05], [3.57, 9.3, 5.03], [4.92, 6.98, 5.04], [3.57, 6.21, 7.26], [2.22, 8.53, 7.27], [4.91, 8.54, 7.23], [6.28, 6.2, 7.23], [4.94, 5.43, 9.42], [3.55, 7.78, 9.43], [6.27, 7.76, 9.39], [7.61, 5.39, 9.43], [3.56, 9.32, 11.71], [4.94, 6.98, 11.59], [2.18, 7.05, 11.52], [0.86, 9.24, 11.52], [3.58, 3.1, 9.5]], "top_of_the_easiest_route_A": [[2.69, 1.55, 21.38], [2.68, 4.65, 21.38], [-0.0, 3.11, 21.38], [3.58, 3.1, 22.02], [0.89, 1.55, 22.0], [0.89, 4.65, 21.87], [0.0, 6.2, 21.38], [-0.01, 9.3, 21.38], [-2.69, 7.76, 21.38], [0.89, 7.76, 22.02], [-1.8, 6.2, 22.0], [-1.8, 9.31, 21.87], [5.37, 6.2, 21.38], [5.37, 9.3, 21.38], [2.68, 7.76, 21.38], [6.27, 7.76, 22.02], [3.58, 6.2, 22.0], [3.58, 9.31, 21.87], [0.89, 4.65, 23.93], [2.23, 2.31, 23.86], [-0.44, 2.33, 23.86], [0.88, 0.01, 23.86], [-1.8, 9.31, 23.93], [-0.46, 6.97, 23.86], [-3.12, 6.98, 23.86], [-1.8, 4.66, 23.86], [3.58, 9.31, 23.93], [4.92, 6.97, 23.86], [2.25, 6.98, 23.86], [3.57, 4.66, 23.86], [2.74, 1.62, 13.82], [-2.61, 4.69, 13.76], [0.04, 3.16, 13.82], [3.62, 3.13, 14.53], [0.92, 1.6, 14.43], [0.94, 4.73, 14.43], [0.92, 4.69, 16.34], [3.61, 3.12, 16.39], [0.92, 1.58, 16.34], [4.49, 1.56, 16.97], [-0.87, 4.68, 16.96], [1.8, 3.14, 16.96], [1.8, 3.12, 18.86], [4.49, 1.55, 18.86], [-0.88, 4.67, 18.86], [-2.66, 4.66, 19.48], [0.0, 3.1, 19.47], [2.69, 1.58, 19.47], [-0.0, 6.31, 13.83], [-5.28, 9.33, 13.86], [-2.69, 7.75, 13.8], [0.93, 7.81, 14.5], [-1.77, 6.24, 14.49], [-1.76, 9.34, 14.35], [-1.77, 9.33, 16.31], [0.92, 7.79, 16.37], [-1.78, 6.23, 16.36], [1.81, 6.23, 16.97], [-3.55, 9.33, 16.97], [-0.88, 7.79, 16.96], [-0.89, 7.78, 18.86], [1.8, 6.22, 18.86], [-3.56, 9.32, 18.86], [-5.35, 9.32, 19.47], [-2.69, 7.76, 19.47], [0.0, 6.23, 19.47], [5.38, 6.27, 13.77], [0.08, 9.33, 13.77], [2.69, 7.74, 13.79], [6.32, 7.78, 14.43], [3.62, 6.24, 14.5], [3.62, 9.33, 14.36], [3.61, 9.33, 16.32], [6.3, 7.78, 16.33], [3.61, 6.23, 16.36], [7.18, 6.22, 16.94], [1.82, 9.34, 16.95], [4.5, 7.79, 16.95], [4.49, 7.78, 18.86], [7.17, 6.21, 18.85], [1.81, 9.33, 18.86], [0.02, 9.32, 19.47], [2.69, 7.76, 19.47], [5.38, 6.23, 19.47], [2.24, 3.86, 0.66], [3.56, 1.55, 0.66], [0.88, 1.54, 0.6], [-0.48, 3.85, 0.66], [3.55, 3.08, 2.86], [4.9, 0.75, 2.83], [2.2, 0.75, 2.82], [0.87, 3.08, 2.83], [-0.48, 2.29, 5.03], [-1.83, 4.62, 5.04], [0.84, 4.62, 5.02], [2.2, 2.3, 5.04], [0.84, 1.53, 7.25], [-0.49, 3.82, 7.23], [2.18, 3.82, 7.26], [3.52, 1.52, 7.24], [2.16, 0.8, 9.43], [0.12, 2.82, 10.58], [4.84, 0.72, 9.42], [0.91, 4.65, 12.14], [2.26, 2.29, 11.66], [-1.78, 4.53, 11.55], [-0.45, 8.52, 0.66], [0.87, 6.21, 0.66], [-1.81, 6.19, 0.6], [-3.16, 8.51, 0.66], [0.86, 7.74, 2.87], [2.21, 5.41, 2.83], [-0.48, 5.4, 2.83], [-1.82, 7.73, 2.82], [-3.18, 6.95, 5.05], [-4.52, 9.27, 5.04], [-1.82, 9.27, 5.01], [-0.5, 6.94, 5.04], [-1.85, 6.15, 7.26], [-3.21, 8.49, 7.25], [-0.51, 8.48, 7.22], [0.85, 6.13, 7.25], [-0.46, 5.3, 9.43], [-1.87, 7.7, 9.42], [0.83, 7.69, 9.39], [2.15, 5.27, 9.47], [-1.84, 9.26, 11.71], [-0.45, 6.94, 11.57], [-3.12, 6.93, 11.62], [-4.5, 9.28, 11.6], [4.92, 8.52, 0.66], [6.24, 6.2, 0.66], [3.56, 6.2, 0.6], [2.21, 8.51, 0.66], [6.24, 7.73, 2.85], [7.58, 5.4, 2.83], [4.89, 5.4, 2.84], [3.55, 7.73, 2.83], [2.19, 6.94, 5.04], [0.86, 9.28, 5.05], [3.53, 9.27, 5.01], [4.88, 6.94, 5.04], [3.52, 6.15, 7.26], [2.17, 8.5, 7.23], [4.85, 8.5, 7.2], [6.23, 6.15, 7.19], [4.87, 5.35, 9.43], [3.48, 7.74, 9.42], [6.11, 7.67, 9.3], [7.52, 5.34, 9.38], [3.59, 9.3, 11.74], [4.9, 6.92, 11.55], [2.22, 6.99, 11.59], [0.81, 9.31, 11.54], [3.48, 3.05, 9.48]]}, "run_times": ["search for forms and paths on the learned potential PET-MAD, 21 runs (107 to 156 atoms): 2 to 2,741 s each on 8 vCPUs (AMD EPYC, Intel Xeon).", "search for forms and paths on the learned potential PET-MAD, 2 runs (155 to 157 atoms): 1,136 to 9,924 s each on 16 vCPUs (AMD EPYC, Intel Xeon).", "force constants on the learned potential PET-MAD, from which DFT's optimiser starts, 14 runs (155 to 156 atoms): 50 to 237 s each on 8 vCPUs (AMD EPYC, Intel Xeon).", "r²SCAN relaxations of forms, paths and saddles in the DFT code, 20 runs (155 to 156 atoms): 10 to 111 s each on one H100.", "r²SCAN single point, with a search for lower electronic states, in the DFT code, 18 runs (107 to 156 atoms): 35 to 65 s each on one H100.", "PBEsol stresses of the perfect crystal, for its lattice, in the DFT code (1 atoms): 6 s on 16 vCPUs (AMD EPYC).", "PBEsol single point, with a search for lower electronic states, in the DFT code, 7 runs (108 to 156 atoms): 20 to 28 s each on one H100.", "RPBE stresses of the perfect crystal, for its lattice, in the DFT code (1 atoms): 5 s on 16 vCPUs (AMD EPYC).", "RPBE single point, with a search for lower electronic states, in the DFT code, 7 runs (108 to 156 atoms): 24 to 43 s each on one H100.", "r²SCAN single point, with a search for lower electronic states, in the DFT code, 2 runs (108 to 156 atoms): 39 to 46 s each on one H200.", "PBEsol single point, with a search for lower electronic states, in the DFT code, 2 runs (108 to 156 atoms): 25 to 31 s each on one H200.", "RPBE single point, with a search for lower electronic states, in the DFT code, 2 runs (108 to 156 atoms): 25 to 37 s each on one H200.", "r²SCAN relaxations of forms, paths and saddles in the DFT code, 8 runs (107 to 108 atoms): 239 to 1,848 s each on 8 vCPUs (AMD EPYC, Intel Xeon).", "PBEsol single point, with a search for lower electronic states, in the DFT code, 3 runs (107 atoms): 403 to 492 s each on 8 vCPUs (AMD EPYC 9755, Intel Xeon 6975P-C).", "RPBE single point, with a search for lower electronic states, in the DFT code, 3 runs (107 atoms): 407 to 471 s each on 8 vCPUs (AMD EPYC 9755)."]}